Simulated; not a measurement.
{"series": "Local modes of C_Si–N_C(+1) across hosts", "what_changes": "the host", "about": "These values are gathered from the members' own records, and the series may have further members that aren't given here. A pair of members is compared in the methods that have both. The methods disagree on it if two put it in opposite orders, each by more than any stated margin, and it's otherwise too close to tell if one is within that margin. Signs are counted likewise. A percentage is null where the mean size is within the margin. Agreement between methods doesn't show that they're right.", "quantities": [{"quantity": "the harmonic wavenumber of the highest local vibrational mode of the defect's light atoms and their neighbours, in cm⁻¹", "methods_and_checks": ["Plane-wave PAW DFT in VASP, by finite displacements, in cells of 64 to 224 sites. Each method relaxes the defect itself, on one fixed lattice. A mode counts as local only outside the host's phonon bands, so a defect with none may still vibrate faster than one whose mode lies in a gap between them. Another method's value is for the mode that is highest in r²SCAN, though it may not be that method's own highest. It's r²SCAN's value times their ratio, which may be from a smaller cell or fewer k-points. A small v is a vacancy. For modes of heavier atoms, r²SCAN passed a check against 45 measured lines in semiconductors, with none in an oxide. It found no mode for one. Its harmonic values of the rest were 2.0% off on average and 9% at worst, and its changes between defects in one host were 8% off, with the right sign in 269 of the 270 that were over 3%. HSE06 was about 2% off, and PBEsol and RPBE 3 to 4% too low."], "members": [{"member": "3C-SiC", "note": "In r²SCAN it lies 3% above the host's phonon bands, but so near them that the longest longitudinal optical waves, which the cell lacks, may reach it. The light atom with the largest share is C (49%), which is nearest to C at 1.53 Å and C at 1.54 Å.", "r²SCAN": 993.0, "HSE06": 1025.0, "PBEsol": 1008.0, "RPBE": 997.0}, {"member": "4H-SiC", "note": "In r²SCAN it lies 5% above the host's phonon bands, but so near them that the longest longitudinal optical waves, which the cell lacks, may reach it. The light atom with the largest share is C (52%), which is nearest to C at 1.53 Å and C at 1.53 Å.", "r²SCAN": 1003.0, "HSE06": 1035.0, "PBEsol": 1020.0, "RPBE": 1009.0}], "agreement": {"margin": 10.0, "all methods": {"on_each_member's_sign": {"agree": 2, "disagree": 0}, "on_each_pair's_order": {"agree": 0, "disagree": 0, "too_close_to_tell": 1}}, "HSE06 against r²SCAN": {"on_each_member's_sign": {"agree": 2, "disagree": 0}, "on_each_pair's_order": {"agree": 0, "disagree": 0, "too_close_to_tell": 1}, "mean_difference": 32.0, "mean_absolute_difference_as_percent_of_the_mean_size": 3.2, "mean_absolute_difference_in_changes_between_members_as_percent_of_their_mean_size": null}, "PBEsol against r²SCAN": {"on_each_member's_sign": {"agree": 2, "disagree": 0}, "on_each_pair's_order": {"agree": 0, "disagree": 0, "too_close_to_tell": 1}, "mean_difference": 16.0, "mean_absolute_difference_as_percent_of_the_mean_size": 1.6, "mean_absolute_difference_in_changes_between_members_as_percent_of_their_mean_size": null}, "RPBE against r²SCAN": {"on_each_member's_sign": {"agree": 2, "disagree": 0}, "on_each_pair's_order": {"agree": 0, "disagree": 0, "too_close_to_tell": 1}, "mean_difference": 5.0, "mean_absolute_difference_as_percent_of_the_mean_size": 0.5, "mean_absolute_difference_in_changes_between_members_as_percent_of_their_mean_size": null}}}]}